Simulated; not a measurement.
{"material": "R3m NiS(11-20) on Fm-3m CrN(100)", "family": "metals on semiconductors and insulators", "design": {"substrate": "CrN", "film": "NiS", "fit": 1}, "method": "One abrupt interface between two stoichiometric slabs in vacuum, at 0 K, with the film strained to the substrate. Indices are on the axes of each space group's standard setting. Each crystal was relaxed beforehand in r²SCAN+rVV10 in VASP. The learned potential PET-MAD ranked its faces and endings, and with D3 chose the arrangement, and but for magnetic metals and some other magnets set the film's thinning and inner displacements and each slab's far face, which DFT holds as they are. r²SCAN+rVV10 in our DFT code (PAW, 480 eV, dipole correction) relaxed up to 6 Å on each side of the interface, and the same atoms of each slab alone, for up to three pairs of endings. The values are those of the pair with the highest work of separation less the cost of its two cuts, which is the potential's less what the bare slabs gain in DFT. Band edges are those of the unstrained bulk crystals in HSE06, plus any spin–orbit shift from r²SCAN in VASP, lined up by the atoms' potentials in each slab's middle, and followed to the interface along any field there.", "check_against_measurements": {"summary": "The barriers were compared with published measurements on 249 pairs, whatever face was measured and with a pair's two barriers related by its measured gap, and were 0.45 eV off for electrons and 0.53 for holes (root mean square), with the largest misses on wide gaps. Their differences between two substrates under one metal beat predicting none, though for electrons only narrowly without the gaps of over 5 eV, but those between two metals on one substrate didn't: they were 0.44 eV off against 0.38, though 70% of those measured at 0.2 eV or more had the right sign. The works were compared with those of 62 pairs, mostly from liquid drops on ceramics or glass and then raised by 28% (the median by which the solid metals' calculated surface energies exceed their liquids' measured surface tensions), and were 0.76 J/m² too high on average, most of all on nitrides, SiC and diamond, and their differences were worse than predicting none (1.04 against 0.54 J/m²). The dipole is unchecked. Where two metals' barriers were calculated to differ by 0.65 eV or more, the measured difference was typically a third of that, so a ranking of metals is the calculation's, and may not hold in real contacts. The 25 electron barriers that were calculated at 0.6 eV or less, with 1.5 eV or more for holes, were 0.5 eV too low on average. About a fifth of the library was added after this comparison: most of its magnets, ordered alloys and semimetals, every crystal of over 24 atoms, and those with Pr, Nd or a noble gas. Eleven electron barriers with those metals, seven of them Cr's, were then 0.77 eV off, or 0.43 without Cr on BN, which was 2.2 eV too low. Three more were stopped unfinished.", "properties": {"electron barrier": {"bar": "missed, with an error in a change of substrate of 0.63 eV, against a bar of 0.40 and 1.31 for predicting no change", "least_change_taken_as_resolved": "0.65 eV"}, "hole barrier": {"bar": "missed, with an error in a change of substrate of 0.80 eV, against a bar of 0.40 and 1.71 for predicting no change", "least_change_taken_as_resolved": "0.8 eV"}}, "failed": {"a barrier's change between two metals on one substrate": "an error of 0.44 eV, against a bar of 0.40 and 0.38 for predicting no change", "work of separation": "an error in a change of 1.04 J/m², against a bar of 0.45 and 0.54 for predicting no change"}}, "known_limit": "Against measurements of liquid metals on crystals with a gap, this method's works of separation did worse than predicting no change. They are those of ideal, clean faces, and can be many times the measured ones, above all on diamond, SiC and nitrides. Our DFT code often warns that a k-mesh, which is shifted off Γ, lacks the crystal's symmetry. For 107 bulk crystals with that warning, the HSE06 gaps were within 0.1 eV of VASP's. Its effect on the slabs is untested.", "warnings": ["Real CrN has another antiferromagnetic order than this one.", "HSE06 can miss a magnet's gap by over 1 eV. It makes those of iron(III)'s and chromium(III)'s oxides too wide, and those of manganese(II)'s compounds too narrow.", "Nothing tests how far the two crystals would react in time, or whether this interface could be grown. Other faces, endings or oxygen contents can give very different values."], "caution": "Some of these results are doubtful; see the notes after them.", "substrate": {"formula": "CrN", "space_group": "Fm-3m", "lattice_lengths_A": [4.15, 4.15, 4.15], "face": "(100)", "cells_in_the_ending": 1, "outer_planes_before_relaxing": "Cr₂N₂, Cr₂N₂ at 2.1 Å", "on_the_relaxed_bare_face": "each element's outermost atom lies at a depth of 0.0 Å for N and 0.1 Å for Cr", "space_group_note": "The group is that without the spins. The cell was relaxed in a magnetic order of lower symmetry.", "hse06_gap_eV": 1.62, "r2scan_rvv10_gap_without_spin_orbit_coupling_eV": 0.29, "spin_orbit_coupling_included": false, "bare_ionisation_energy_eV": 4.92, "bare_electron_affinity_eV": 3.3}, "film": {"formula": "NiS", "space_group": "R3m", "lattice_lengths_A": [9.471, 9.471, 3.118], "face": "(11-20)", "cells_in_the_ending": 1, "outer_planes_before_relaxing": "NiS, Ni at 1.2 Å, S at 1.6 Å", "on_the_relaxed_bare_face": "each element's outermost atom lies at a depth of 0.0 Å for S and 0.8 Å for Ni", "note": "The lattice lengths are the unstrained crystal's, and the bare levels the strained film's.", "bare_work_function_eV": 5.48}, "fit": "4 cells of NiS(11-20) on 4 of CrN(100), with [0001] along [01-3], in 68.8 Å² and 248 atoms; the film is strained by +4.2% and −3.1% in the plane and −0.4% along its normal", "values": {"electron_barrier_eV": 0.68, "hole_barrier_eV": 0.94, "work_of_separation_J_per_m2": 1.43, "shortest_distance_across_A": 1.93, "interface_dipole_eV": 1.5}, "standard_errors": {}, "definitions": {"electron_barrier_eV": "The substrate's conduction edge less the Fermi level.", "hole_barrier_eV": "The Fermi level less the substrate's valence edge.", "work_of_separation_J_per_m2": "The energy to part the interface into two relaxed slabs, with the film still strained.", "shortest_distance_across_A": "The shortest distance between an atom of the substrate and one of the film.", "interface_dipole_eV": "How far joining raises the film's levels against the substrate's, from where a common vacuum level puts them."}, "search": ["the learned potential PET-MAD, with D3's dispersion, relaxed 48 placings of 3 pairs of endings, and has a work of separation of 0.88 J/m² for this one", "CrN ends, before relaxing and in one cell of its face, in Cr₂N₂, Cr₂N₂ at 2.1 Å", "NiS ends, before relaxing and in one cell of its face, in NiS, Ni at 1.2 Å, S at 1.6 Å", "the potential has no spin, and was given Al in place of Cr", "in the search, magnetic CrN kept its bulk's structure throughout"], "other_endings": ["in the same DFT with NiS ending in Ni, S at 0.3 Å, S at 1.9 Å, Ni at 2.2 Å, which ranks 0.17 J/m² behind: electron barrier 0.72 eV, hole barrier 0.90 eV, dipole +1.75 eV and work of separation 1.16 J/m², with a bare work function of 5.77 eV for NiS and Ni–N nearest across (its joined cell's furthest atom, of Ni, moved 2.99 Å; less sure, for charge in r²SCAN's own bands and a rearranged joined cell)", "in the same DFT with NiS ending in S, Ni at 0.3 Å, NiS at 1.6 Å, Ni at 2.8 Å, which ranks 0.35 J/m² behind: electron barrier 0.77 eV, hole barrier 0.85 eV, dipole +1.58 eV and work of separation 1.10 J/m², with a bare work function of 5.65 eV for NiS and S–Cr nearest across (its joined cell's furthest atom, of Ni, moved 1.48 Å; less sure, for charge in r²SCAN's own bands, a rearranged joined cell and a rearranged bare slab)"], "bonding": "shortest distance across 1.93 Å (Ni–N, the film's atom first); contacts within 1.17 times their covalent radii and 0.7 Å of both atoms' shortest: Ni–N 5.8 per nm² at 1.93–2.15 Å, S–Cr 5.8 per nm² at 2.31–2.38 Å, Ni–Cr 2.9 per nm² at 2.60–2.83 Å", "magnetism": ["bulk CrN is antiferromagnetic, with 2.8 µB on Cr, which came lowest from 3 collinear starts in VASP's r²SCAN before it was relaxed, by 23 meV for each magnetic atom; longer and non-collinear orders weren't tried, and the real crystal's may differ", "in our DFT code's spheres, which differ from VASP's, its magnetic atoms nearest the interface have 2.3 µB on Cr, against 2.3 µB on Cr at the bare face; inside the slab they have 2.3 to 2.4 µB on Cr", "CrN's cells are counted as magnetic ones, and its slab's moments needn't cancel", "with spins started as in the bulk, the joined cell has 4.8 µB, and its parts 0.0"], "moments_of_the_structures_atoms_bohr_magnetons": [2.42, -0.0, -2.42, 0.0, 2.35, 0.04, -2.35, -0.04, 2.37, -0.0, -2.37, 0.0, 2.36, -0.0, -2.36, 0.0, 2.36, 0.0, -2.37, -0.0, 2.36, 0.0, -2.36, -0.0, 2.36, -0.0, -2.37, -0.0, 2.37, 0.0, -2.32, -0.0, 2.35, 0.01, -2.36, 0.01, 2.23, -0.01, -2.35, 0.01, 2.27, -0.02, -2.32, -0.01, 2.42, -0.0, -2.42, 0.0, 2.35, 0.04, -2.35, -0.04, 2.37, -0.0, -2.37, 0.0, 2.36, -0.0, -2.36, 0.0, 2.37, 0.0, -2.37, -0.0, 2.36, 0.0, -2.36, -0.0, 2.37, 0.0, -2.36, 0.0, 2.34, 0.0, -2.37, 0.0, 2.35, -0.0, -2.35, -0.01, 2.34, -0.02, -2.25, 0.0, 2.32, 0.01, -2.29, 0.04, 2.42, -0.0, -2.42, 0.0, 2.35, 0.04, -2.35, -0.04, 2.37, -0.0, -2.37, 0.0, 2.36, -0.0, -2.36, 0.0, 2.37, 0.0, -2.37, -0.0, 2.36, 0.0, -2.36, -0.0, 2.37, 0.0, -2.36, 0.0, 2.33, 0.0, -2.36, -0.0, 2.36, -0.0, -2.34, -0.01, 2.33, -0.02, -2.24, 0.01, 2.26, 0.02, -2.27, 0.03, 2.42, -0.0, -2.42, 0.0, 2.35, 0.04, -2.35, -0.04, 2.37, -0.0, -2.37, 0.0, 2.36, -0.0, -2.36, 0.0, 2.37, 0.0, -2.37, -0.0, 2.36, 0.0, -2.36, -0.0, 2.36, -0.0, -2.36, -0.0, 2.36, 0.0, -2.32, -0.0, 2.35, 0.01, -2.34, 0.0, 2.24, -0.0, -2.34, 0.02, 2.27, -0.02, -2.33, -0.0, 0.08, 0.04, 0.05, 0.53, 0.21, 0.05, -0.17, -0.01, 0.01, -0.44, -0.38, -0.0, -0.35, 0.03, -0.02, 0.11, 0.77, 0.02, 0.09, 0.04, 0.05, 0.53, 0.28, 0.05, -0.18, 0.02, -0.02, 0.5, 0.41, 0.01, 0.39, 0.02, 0.03, 0.12, 0.23, 0.02, 0.09, 0.04, 0.05, 0.55, 0.26, 0.05, -0.14, 0.01, -0.01, 0.25, 0.25, 0.02, 0.17, -0.03, 0.01, -0.13, 0.12, -0.02, 0.09, 0.04, 0.05, 0.54, 0.23, 0.05, -0.18, -0.01, -0.0, -0.27, -0.21, -0.02, -0.22, -0.0, -0.01, -0.11, -0.13, 0.01], "structure": {"cell_A": [[2.985, 5.765, 0.0], [-8.956, 5.765, 0.0], [0.0, 0.0, 50.4]], "symbols": "Cr N Cr N Cr N Cr N Cr N Cr N Cr N Cr N Cr N Cr N Cr N Cr N Cr N Cr N Cr N Cr N Cr N Cr N Cr N Cr N Cr N Cr N Cr N Cr N Cr N Cr N Cr N Cr N Cr N Cr N Cr N Cr N Cr N Cr N Cr N Cr N Cr N Cr N Cr N Cr N Cr N Cr N Cr N Cr N Cr N Cr N Cr N Cr N Cr N Cr N Cr N Cr N Cr N Cr N Cr N Cr N Cr N Cr N Cr N Cr N Cr N Cr N Cr N Cr N Cr N Cr N Cr N Cr N Cr N Cr N Cr N Cr N Cr N Cr N Cr N Cr N Cr N Cr N Cr N Cr N Cr N Cr N Cr N Cr N Cr N Cr N Cr N Cr N Ni S S Ni Ni S Ni S S Ni Ni S Ni S S Ni Ni S Ni S S Ni Ni S Ni S S Ni Ni S Ni S S Ni Ni S Ni S S Ni Ni S Ni S S Ni Ni S Ni S S Ni Ni S Ni S S Ni Ni S Ni S S Ni Ni S Ni S S Ni Ni S", "substrate_atoms": 176, "positions_from_the_learned_potential_A": [[-2.99, 7.6, 7.36], [-4.48, 9.05, 7.36], [-5.97, 4.72, 7.36], [-4.48, 6.16, 7.36], [-4.48, 9.15, 9.44], [-5.97, 4.83, 9.44], [-4.48, 6.27, 9.44], [-2.99, 7.71, 9.44], [-5.97, 4.93, 11.51], [-4.48, 6.37, 11.51], [-2.99, 7.81, 11.51], [-4.48, 9.25, 11.51], [-4.48, 6.48, 13.58], [-2.99, 7.92, 13.58], [-4.48, 9.36, 13.58], [-5.97, 5.03, 13.58], [-2.99, 8.02, 15.65], [-4.48, 9.46, 15.65], [-5.97, 5.14, 15.65], [-4.48, 6.58, 15.65], [-4.48, 9.57, 17.73], [-5.97, 5.24, 17.73], [-4.48, 6.68, 17.73], [-2.99, 8.13, 17.73], [-5.97, 5.35, 19.8], [-4.48, 6.79, 19.8], [-2.99, 8.23, 19.8], [-4.48, 9.67, 19.8], [-4.48, 6.89, 21.87], [-2.99, 8.34, 21.87], [-4.48, 9.78, 21.87], [-5.97, 5.45, 21.87], [-2.99, 8.44, 23.94], [-4.48, 9.88, 23.94], [-5.97, 5.56, 23.94], [-4.48, 7.0, 23.94], [-4.48, 9.99, 26.02], [-5.97, 5.66, 26.02], [-4.48, 7.1, 26.02], [-2.99, 8.54, 26.02], [-5.97, 5.77, 28.09], [-4.48, 7.21, 28.09], [-5.97, 8.65, 28.09], [-4.48, 10.09, 28.09], [-0.0, 7.6, 7.36], [-4.48, 3.28, 7.36], [-2.99, 4.72, 7.36], [-1.49, 6.16, 7.36], [-4.48, 3.38, 9.44], [-2.99, 4.83, 9.44], [-1.49, 6.27, 9.44], [-2.99, 1.94, 9.44], [-2.99, 4.93, 11.51], [-1.49, 6.37, 11.51], [-2.99, 2.05, 11.51], [-4.48, 3.49, 11.51], [-1.49, 6.48, 13.58], [-2.99, 2.15, 13.58], [-4.48, 3.59, 13.58], [-2.99, 5.03, 13.58], [-2.99, 2.26, 15.65], [-4.48, 3.7, 15.65], [-2.99, 5.14, 15.65], [-1.49, 6.58, 15.65], [-4.48, 3.8, 17.73], [-2.99, 5.24, 17.73], [-1.49, 6.68, 17.73], [-2.99, 2.36, 17.73], [-2.99, 5.35, 19.8], [-1.49, 6.79, 19.8], [-2.99, 2.47, 19.8], [-4.48, 3.91, 19.8], [-1.49, 6.89, 21.87], [-2.99, 2.57, 21.87], [-4.48, 4.01, 21.87], [-2.99, 5.45, 21.87], [-2.99, 2.67, 23.94], [-4.48, 4.12, 23.94], [-2.99, 5.56, 23.94], [-1.49, 7.0, 23.94], [-4.48, 4.22, 26.02], [-2.99, 5.66, 26.02], [-1.49, 7.1, 26.02], [-2.99, 2.78, 26.02], [-2.99, 5.77, 28.09], [-1.49, 7.21, 28.09], [-2.99, 8.65, 28.09], [-4.48, 4.32, 28.09], [-5.97, 7.6, 7.36], [1.49, 3.28, 7.36], [-5.97, 10.49, 7.36], [-7.46, 6.16, 7.36], [1.49, 3.38, 9.44], [-5.97, 10.59, 9.44], [-7.46, 6.27, 9.44], [-5.97, 7.71, 9.44], [-5.97, 10.7, 11.51], [-7.46, 6.37, 11.51], [-5.97, 7.81, 11.51], [1.49, 3.49, 11.51], [-7.46, 6.48, 13.58], [-5.97, 7.92, 13.58], [1.49, 3.59, 13.58], [-5.97, 10.8, 13.58], [-5.97, 8.02, 15.65], [1.49, 3.7, 15.65], [-5.97, 10.9, 15.65], [-7.46, 6.58, 15.65], [1.49, 3.8, 17.73], [-5.97, 11.01, 17.73], [-7.46, 6.68, 17.73], [-5.97, 8.13, 17.73], [-5.97, 11.11, 19.8], [-7.46, 6.79, 19.8], [-5.97, 8.23, 19.8], [1.49, 3.91, 19.8], [-7.46, 6.89, 21.87], [-5.97, 8.34, 21.87], [1.49, 4.01, 21.87], [-5.97, 11.22, 21.87], [-5.97, 8.44, 23.94], [1.49, 4.12, 23.94], [-5.97, 11.32, 23.94], [-7.46, 7.0, 23.94], [1.49, 4.22, 26.02], [-5.97, 11.43, 26.02], [-7.46, 7.1, 26.02], [-5.97, 8.54, 26.02], [0.0, 0.0, 28.09], [-7.46, 7.21, 28.09], [0.0, 2.88, 28.09], [1.49, 4.32, 28.09], [-0.0, 1.84, 7.36], [-1.49, 3.28, 7.36], [-0.0, 4.72, 7.36], [1.49, 6.16, 7.36], [-1.49, 3.38, 9.44], [-0.0, 4.83, 9.44], [1.49, 6.27, 9.44], [-0.0, 1.94, 9.44], [-0.0, 4.93, 11.51], [1.49, 6.37, 11.51], [-0.0, 2.05, 11.51], [-1.49, 3.49, 11.51], [1.49, 6.48, 13.58], [-0.0, 2.15, 13.58], [-1.49, 3.59, 13.58], [-0.0, 5.03, 13.58], [-0.0, 2.26, 15.65], [-1.49, 3.7, 15.65], [-0.0, 5.14, 15.65], [1.49, 6.58, 15.65], [-1.49, 3.8, 17.73], [-0.0, 5.24, 17.73], [1.49, 6.68, 17.73], [-0.0, 2.36, 17.73], [-0.0, 5.35, 19.8], [-1.49, 1.02, 19.8], [-0.0, 2.47, 19.8], [-1.49, 3.91, 19.8], [-1.49, 1.13, 21.87], [-0.0, 2.57, 21.87], [-1.49, 4.01, 21.87], [-0.0, 5.45, 21.87], [-0.0, 2.67, 23.94], [-1.49, 4.12, 23.94], [-0.0, 5.56, 23.94], [-1.49, 1.23, 23.94], [-1.49, 4.22, 26.02], [0.0, 5.66, 26.02], [-1.49, 1.34, 26.02], [-0.0, 2.78, 26.02], [0.0, 5.77, 28.09], [-1.49, 1.44, 28.09], [-2.99, 2.88, 28.09], [-1.49, 4.32, 28.09], [-5.42, 5.45, 42.15], [-4.19, 10.32, 43.04], [-3.41, 6.21, 41.44], [-6.46, 7.93, 41.05], [-4.55, 4.81, 39.79], [-6.35, 6.02, 39.78], [-6.49, 8.05, 38.56], [-3.43, 5.84, 38.21], [-6.79, 5.12, 36.65], [-4.59, 5.91, 36.32], [-6.5, 6.83, 35.11], [-2.97, 6.75, 35.0], [-4.7, 5.78, 33.83], [-6.88, 5.04, 33.49], [-3.73, 5.63, 31.89], [-6.71, 7.84, 31.6], [-4.54, 4.48, 30.32], [-6.33, 5.87, 30.5], [-3.93, 8.33, 42.15], [-5.69, 7.44, 43.04], [-4.9, 3.33, 41.44], [-4.97, 10.81, 41.05], [-3.06, 7.69, 39.79], [-4.85, 8.9, 39.78], [-7.98, 5.16, 38.56], [-1.94, 8.72, 38.21], [-5.3, 8.0, 36.65], [-3.1, 8.79, 36.32], [-4.99, 9.71, 35.11], [-4.48, 3.83, 34.96], [-3.21, 8.68, 33.74], [-5.36, 7.89, 33.52], [-2.48, 8.41, 31.54], [-5.17, 10.84, 31.5], [-3.9, 7.15, 30.33], [-5.3, 8.93, 30.39], [-0.2, 4.01, 42.15], [-1.96, 3.11, 43.04], [1.81, 4.77, 41.44], [-1.24, 6.49, 41.05], [0.67, 3.37, 39.79], [-1.12, 4.58, 39.78], [-1.26, 6.6, 38.56], [1.79, 4.4, 38.21], [-1.57, 3.68, 36.65], [0.63, 4.47, 36.32], [-1.2, 5.51, 35.05], [2.3, 5.38, 35.14], [0.68, 4.56, 33.88], [-1.4, 3.91, 33.46], [1.9, 4.13, 32.2], [-0.76, 7.15, 31.53], [1.67, 4.31, 30.11], [-0.11, 5.45, 30.4], [-1.69, 1.12, 42.15], [-0.46, 6.0, 43.04], [0.32, 1.89, 41.44], [-2.73, 3.6, 41.05], [2.16, 6.25, 39.79], [-2.62, 1.69, 39.78], [-2.76, 3.72, 38.56], [0.3, 1.51, 38.21], [-0.08, 6.56, 36.65], [-0.86, 1.58, 36.32], [-2.68, 2.64, 35.02], [0.79, 2.48, 35.1], [-0.83, 1.65, 33.81], [0.03, 6.78, 33.52], [0.13, 1.37, 31.85], [-1.87, 4.75, 31.48], [-1.11, 1.38, 30.08], [-2.63, 2.94, 30.5]], "relaxed_positions_A": [[-2.99, 7.6, 7.36], [-4.48, 9.05, 7.36], [-5.97, 4.72, 7.36], [-4.48, 6.16, 7.36], [-4.48, 9.15, 9.44], [-5.97, 4.83, 9.44], [-4.48, 6.27, 9.44], [-2.99, 7.71, 9.44], [-5.97, 4.93, 11.51], [-4.48, 6.37, 11.51], [-2.99, 7.81, 11.51], [-4.48, 9.25, 11.51], [-4.48, 6.48, 13.58], [-2.99, 7.92, 13.58], [-4.48, 9.36, 13.58], [-5.97, 5.03, 13.58], [-2.99, 8.02, 15.65], [-4.48, 9.46, 15.65], [-5.97, 5.14, 15.65], [-4.48, 6.58, 15.65], [-4.48, 9.57, 17.73], [-5.97, 5.24, 17.73], [-4.48, 6.68, 17.73], [-2.99, 8.13, 17.73], [-5.97, 5.35, 19.8], [-4.48, 6.79, 19.8], [-2.99, 8.23, 19.8], [-4.48, 9.67, 19.8], [-4.48, 6.89, 21.87], [-2.99, 8.34, 21.87], [-4.48, 9.78, 21.87], [-5.97, 5.45, 21.87], [-2.97, 8.44, 23.94], [-4.47, 9.88, 23.9], [-5.96, 5.55, 23.95], [-4.47, 7.0, 23.96], [-4.46, 10.0, 25.98], [-5.94, 5.67, 26.01], [-4.46, 7.1, 26.03], [-2.97, 8.54, 26.02], [-6.04, 5.81, 28.13], [-4.4, 7.18, 28.2], [-5.92, 8.67, 28.09], [-4.46, 10.1, 27.94], [0.0, 7.6, 7.36], [-4.48, 3.28, 7.36], [-2.99, 4.72, 7.36], [-1.49, 6.16, 7.36], [-4.48, 3.38, 9.44], [-2.99, 4.83, 9.44], [-1.49, 6.27, 9.44], [-2.99, 1.94, 9.44], [-2.99, 4.93, 11.51], [-1.49, 6.37, 11.51], [-2.99, 2.05, 11.51], [-4.48, 3.49, 11.51], [-1.49, 6.48, 13.58], [-2.99, 2.15, 13.58], [-4.48, 3.59, 13.58], [-2.99, 5.03, 13.58], [-2.99, 2.26, 15.65], [-4.48, 3.7, 15.65], [-2.99, 5.14, 15.65], [-1.49, 6.58, 15.65], [-4.48, 3.8, 17.73], [-2.99, 5.24, 17.73], [-1.49, 6.68, 17.73], [-2.99, 2.36, 17.73], [-2.99, 5.35, 19.8], [-1.49, 6.79, 19.8], [-2.99, 2.47, 19.8], [-4.48, 3.91, 19.8], [-1.49, 6.89, 21.87], [-2.99, 2.57, 21.87], [-4.48, 4.01, 21.87], [-2.99, 5.45, 21.87], [-2.98, 2.67, 23.95], [-4.47, 4.12, 23.96], [-2.98, 5.55, 23.93], [-1.49, 6.99, 23.91], [-4.47, 4.22, 26.04], [-2.99, 5.65, 26.05], [-1.47, 7.1, 26.01], [-2.98, 2.77, 26.01], [-2.95, 5.76, 28.05], [-1.48, 7.2, 27.99], [-2.95, 8.66, 28.04], [-4.49, 4.31, 28.21], [-5.97, 7.6, 7.36], [1.49, 3.28, 7.36], [-5.97, 10.49, 7.36], [-7.46, 6.16, 7.36], [1.49, 3.38, 9.44], [-5.97, 10.59, 9.44], [-7.46, 6.27, 9.44], [-5.97, 7.71, 9.44], [-5.97, 10.7, 11.51], [-7.46, 6.37, 11.51], [-5.97, 7.81, 11.51], [1.49, 3.49, 11.51], [-7.46, 6.48, 13.58], [-5.97, 7.92, 13.58], [1.49, 3.59, 13.58], [-5.97, 10.8, 13.58], [-5.97, 8.02, 15.65], [1.49, 3.7, 15.65], [-5.97, 10.9, 15.65], [-7.46, 6.58, 15.65], [1.49, 3.8, 17.73], [-5.97, 11.01, 17.73], [-7.46, 6.68, 17.73], [-5.97, 8.13, 17.73], [-5.97, 11.11, 19.8], [-7.46, 6.79, 19.8], [-5.97, 8.23, 19.8], [1.49, 3.91, 19.8], [-7.46, 6.89, 21.87], [-5.97, 8.34, 21.87], [1.49, 4.01, 21.87], [-5.97, 11.22, 21.87], [-5.96, 8.43, 23.94], [1.5, 4.11, 23.94], [-5.96, 11.32, 23.93], [-7.46, 7.0, 23.9], [1.51, 4.22, 26.0], [-5.97, 11.42, 26.02], [-7.44, 7.11, 25.99], [-5.94, 8.54, 26.01], [0.05, -0.01, 28.01], [-7.45, 7.22, 27.96], [0.03, 2.88, 28.01], [1.52, 4.29, 28.09], [0.0, 1.84, 7.36], [-1.49, 3.28, 7.36], [0.0, 4.72, 7.36], [1.49, 6.16, 7.36], [-1.49, 3.38, 9.44], [0.0, 4.83, 9.44], [1.49, 6.27, 9.44], [0.0, 1.94, 9.44], [0.0, 4.93, 11.51], [1.49, 6.37, 11.51], [0.0, 2.05, 11.51], [-1.49, 3.49, 11.51], [1.49, 6.48, 13.58], [0.0, 2.15, 13.58], [-1.49, 3.59, 13.58], [0.0, 5.03, 13.58], [0.0, 2.26, 15.65], [-1.49, 3.7, 15.65], [0.0, 5.14, 15.65], [1.49, 6.58, 15.65], [-1.49, 3.8, 17.73], [0.0, 5.24, 17.73], [1.49, 6.68, 17.73], [0.0, 2.36, 17.73], [0.0, 5.35, 19.8], [-1.49, 1.02, 19.8], [0.0, 2.47, 19.8], [-1.49, 3.91, 19.8], [-1.49, 1.13, 21.87], [0.0, 2.57, 21.87], [-1.49, 4.01, 21.87], [0.0, 5.45, 21.87], [0.01, 2.67, 23.93], [-1.49, 4.11, 23.9], [-0.0, 5.55, 23.94], [-1.48, 1.23, 23.94], [-1.49, 4.22, 25.98], [0.02, 5.66, 25.99], [-1.49, 1.34, 26.01], [0.01, 2.77, 26.01], [-0.05, 5.76, 28.06], [-1.45, 1.4, 28.11], [-2.97, 2.9, 28.12], [-1.49, 4.3, 27.94], [-5.6, 5.49, 42.1], [-4.37, 10.36, 42.98], [-3.59, 6.25, 41.39], [-6.64, 7.97, 40.99], [-4.73, 4.85, 39.73], [-6.52, 6.06, 39.72], [-6.66, 8.08, 38.5], [-3.61, 5.88, 38.16], [-6.97, 5.16, 36.59], [-4.77, 5.95, 36.26], [-6.66, 6.87, 35.04], [-3.14, 6.78, 34.93], [-4.85, 5.85, 33.72], [-7.04, 5.1, 33.43], [-3.99, 5.69, 31.63], [-6.89, 7.86, 31.49], [-4.9, 4.28, 30.22], [-6.59, 5.87, 30.42], [-4.11, 8.37, 42.1], [-5.86, 7.48, 42.98], [-5.08, 3.37, 41.39], [-5.14, 10.85, 40.99], [-3.24, 7.73, 39.73], [-5.03, 8.94, 39.72], [-8.16, 5.2, 38.5], [-2.12, 8.76, 38.16], [-5.48, 8.04, 36.59], [-3.28, 8.83, 36.26], [-5.16, 9.76, 35.04], [-4.63, 3.9, 34.91], [-3.38, 8.74, 33.72], [-5.54, 7.95, 33.46], [-2.53, 8.49, 31.68], [-5.37, 10.83, 31.42], [-3.68, 7.44, 30.22], [-5.36, 8.86, 30.39], [-0.38, 4.05, 42.1], [-2.13, 3.15, 42.98], [1.64, 4.81, 41.39], [-1.41, 6.52, 40.99], [0.49, 3.4, 39.73], [-1.3, 4.62, 39.72], [-1.44, 6.64, 38.5], [1.61, 4.44, 38.16], [-1.75, 3.71, 36.59], [0.45, 4.51, 36.26], [-1.37, 5.55, 34.99], [2.12, 5.4, 35.08], [0.5, 4.58, 33.82], [-1.59, 3.98, 33.38], [1.69, 4.15, 32.1], [-0.94, 7.1, 31.43], [1.49, 4.39, 30.02], [-0.35, 5.4, 30.33], [-1.87, 1.16, 42.1], [-0.64, 6.03, 42.98], [0.14, 1.93, 41.39], [-2.91, 3.64, 40.99], [1.99, 6.29, 39.73], [-2.79, 1.73, 39.72], [-2.93, 3.76, 38.5], [0.12, 1.55, 38.16], [-0.25, 6.6, 36.59], [-1.04, 1.62, 36.26], [-2.85, 2.69, 34.95], [0.61, 2.5, 35.05], [-1.0, 1.69, 33.76], [-0.13, 6.81, 33.43], [0.01, 1.36, 31.85], [-2.1, 4.78, 31.36], [-1.02, 1.41, 29.99], [-2.61, 2.83, 30.44]], "largest_force_eV_per_A": 0.074}, "notes_on_the_results": {"warnings": ["The slab of CrN carries a field, by which its levels are put 0.13 eV higher at the interface than in its middle. The values are less sure for that.", "The joined cell has rearranged, moving an atom of Ni in NiS by 1.5 Å, and another search could end elsewhere.", "Alone, the slab of NiS has rearranged, moving an atom of Ni by 1.5 Å. Its bare levels are that slab's, and the work is measured against it."]}, "run_times": ["structure search with the learned potential PET-MAD and D3 (248 atoms): 792 s on 16 vCPUs (AMD EPYC).", "r²SCAN+rVV10 potentials and edges of a bulk crystal in our DFT code (4 atoms): 5 s on 16 vCPUs (AMD EPYC).", "HSE06 band edges of a bulk crystal in our DFT code (4 atoms): 26 s on 16 vCPUs (Intel Xeon).", "r²SCAN+rVV10 relaxation of a slab in our DFT code, 8 runs (248 atoms): 2,476 to 5,019 s each on 60 vCPUs (AMD EPYC, Intel Xeon).", "r²SCAN+rVV10 single point of a slab in our DFT code, 3 runs (248 atoms): 1,079 to 1,749 s each on 60 vCPUs (AMD EPYC, Intel Xeon).", "r²SCAN+rVV10 relaxation of a slab in our DFT code, 4 runs (72 to 176 atoms): 205 to 983 s each on 16 vCPUs (Intel Xeon).", "r²SCAN+rVV10 single point of a slab in our DFT code, 4 runs (72 to 176 atoms): 55 to 119 s each on 16 vCPUs (AMD EPYC, Intel Xeon).", "r²SCAN+rVV10 relaxation of a slab in our DFT code (248 atoms): 7,568 s on 60 vCPUs (AMD EPYC)."]}